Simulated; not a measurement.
{"formula": "La2CuSn3", "space_group": "Fmmm", "property": "Bader charges", "method": {"name": "r²SCAN, with Bader's analysis of the density", "program": "our DFT code", "known_error": "In our tests on over 100 crystals, our DFT code's and VASP's mean charges of an element differed by 0.01 e in the median, and by about 0.3 e at most, in perchlorates, where our DFT code's match a calculation with all the electrons."}, "notes": ["Sites are numbered by element in the order of the structure's list, and are given only where an element's atoms differ by 0.05 e or more.", "A Bader charge is not an oxidation state: in a salt it's usually smaller, and in an alloy it also counts how the atoms share the space.", "Our own script averages the atoms' charges, and gives any maximum of the density on a bond between two like atoms of a non-metal or metalloid to those atoms.", "Electrons between the atoms, as in an electride, count as an atom's unless the density has a maximum there.", "The values leave out spin–orbit coupling."], "values": {"mean_charges_e": {"La": 1.44, "Cu": -0.48, "Sn": -0.8}, "charges_of_unlike_sites_e": {"Sn1": -0.86, "Sn2": -0.77}, "mean_basin_volumes_Å3": {"La": 25.2, "Cu": 19.9, "Sn": 31.4}}, "structure": {"cell": {"a": 9.219, "b": 8.954, "c": 15.942}, "sites": [["La", "8f", 0.25, 0.25, 0.25], ["La", "8h", 0, 0.2398, 0], ["Cu", "8i", 0, 0, 0.3306], ["Sn", "8i", 0, 0, 0.1736], ["Sn", "16n", 0.2295, 0, 0.4121]], "relaxed_in": "r²SCAN", "starting_structure": "a guess, made by putting other elements into a known structure and scaling its cell"}, "ground_state": {"method": "r²SCAN", "program": "our DFT code", "energy_above_hull_meV_per_atom": 27, "magnetic_order": "none"}, "run_times": {"this_property": ["Our DFT code, r²SCAN single point with Bader charges (12 atoms, 288 k-points): 21 s on 16 vCPUs (AMD EPYC)."]}}